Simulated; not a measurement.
{"series": "Core-level shifts of the host's atoms around a guest on a site of Si next to an interstitial O in SiGe, ordered as zinc blende (the real alloy is random)", "what_changes": "the guest and the charge, and with them at times the shape or the kind of site", "about": "These values are gathered from the members' own records, and the series may have further members that aren't given here. A pair of members is compared in the methods that have both. The methods disagree on it if two put it in opposite orders, each by more than any stated margin, and it's otherwise too close to tell if one is within that margin. Signs are counted likewise. A percentage is null where the mean size is within the margin. Agreement between methods doesn't show that they're right.", "quantities": [{"quantity": "the Ge 2p shift of the defect's own Ge, or else of the one whose bonds it changes most, or if our count of bonds finds none, of the one within 5.5 Å that has the largest initial-state shift, against its own site in the perfect crystal (or, if it's on none, the mean of the sites), in eV", "methods_and_checks": ["Each is a ΔSCF shift in VASP, with a whole core hole, on r²SCAN's structure in a cell of 216 sites, and is positive for a higher binding energy. A small v is a vacancy. This method missed its lab check: r²SCAN's shifts of hosts' atoms were a mean 56% off those measured for the same bonds at surfaces, at interfaces and in films, mostly too large at charged defects and too small at neutral ones, and its shifts of guests were 89% off. That of Si–H in silicon had the wrong sign, and no metal's line was checked. With one k-point, atoms that should be alike beside a deep defect in silicon can differ in their places and shifts, and the most shifted of them is the one given. This host's narrow gap probably gives it the same error."], "members": [{"member": "B_Si–O_i(-1)", "note": "The Ge is on or near a site of its own, 1.8 Å from the nearest part of the defect, and has 1 O at 1.81 Å, 1 B at 2.09 Å and 2 Si at 2.41 Å.", "r²SCAN": -0.03, "HSE06": -0.03, "PBEsol": -0.04}, {"member": "Ga_Si–O_i(-1)", "note": "The Ge is on or near a site of its own, 1.8 Å from the nearest part of the defect, and has 1 O at 1.82 Å, 2 Si at 2.36 to 2.37 Å and 1 Ga at 2.39 Å.", "r²SCAN": -0.28, "HSE06": -0.29, "PBEsol": -0.27}, {"member": "Sb_Si–O_i(-1)", "note": "The Ge is on or near a site of its own, 2.6 Å from the nearest part of the defect, and has 3 Si at 2.37 to 2.39 Å, 1 Sb at 2.63 Å and 1 O at 2.93 Å.", "r²SCAN": -0.2, "HSE06": -0.2, "PBEsol": -0.19}], "agreement": {"margin": 0.1, "all methods": {"on_each_member's_sign": {"agree": 2, "disagree": 0, "too_close_to_tell": 1}, "on_each_pair's_order": {"agree": 2, "disagree": 0, "too_close_to_tell": 1}}, "HSE06 against r²SCAN": {"on_each_member's_sign": {"agree": 2, "disagree": 0, "too_close_to_tell": 1}, "on_each_pair's_order": {"agree": 2, "disagree": 0, "too_close_to_tell": 1}, "mean_difference": -0.00333, "mean_absolute_difference_as_percent_of_the_mean_size": 2.0, "mean_absolute_difference_in_changes_between_members_as_percent_of_their_mean_size": 4.0}, "PBEsol against r²SCAN": {"on_each_member's_sign": {"agree": 2, "disagree": 0, "too_close_to_tell": 1}, "on_each_pair's_order": {"agree": 2, "disagree": 0, "too_close_to_tell": 1}, "mean_difference": 0.00333, "mean_absolute_difference_as_percent_of_the_mean_size": 5.9, "mean_absolute_difference_in_changes_between_members_as_percent_of_their_mean_size": 8.0}}}]}